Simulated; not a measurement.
{"material": "P2₁3 RuGe(110) on Ia-3 Sc₂O₃(110)", "family": "junctions of semiconductors and insulators", "design": {"substrate": "Sc2O3", "film": "RuGe", "fit": 1}, "method": "One abrupt interface between two stoichiometric slabs in vacuum, at 0 K, with the film strained to the substrate. Indices are on the axes of each space group's standard setting. Each crystal was relaxed beforehand in r²SCAN+rVV10 in VASP. The learned potential PET-MAD ranked its faces and endings, and with D3 chose the arrangement, and but for magnetic metals and some other magnets set the film's thinning and inner displacements and each slab's far face, which DFT holds as they are. r²SCAN+rVV10 in our DFT code (PAW, 480 eV, dipole correction) relaxed up to 6 Å on each side of the interface, and the same atoms of each slab alone, for up to three pairs of endings. The values are those of the pair with the highest work of separation less the cost of its two cuts, which is the potential's less what the bare slabs gain in DFT. Band edges are those of the unstrained bulk crystals in HSE06, plus any spin–orbit shift from r²SCAN in VASP, lined up by the atoms' potentials in each slab's middle, and followed to the interface along any field there.", "check_against_measurements": {"summary": "The valence offsets were compared with published measurements on 103 pairs, whatever face was measured, and the conduction offsets on 40, many of them derived from measured gaps. They were 0.91 and 0.93 eV off (root mean square). Half of the valence offsets were within 0.38 eV, but 19 missed by over 1 eV, and the worst by 3.9 eV. Sorted afterwards, those with a face that is said to be made neutral by a partly filled plane, or with a warning of a field, did no better than predicting no change, and those with a gap of over 6 eV were about 1.2 eV off. The work and the dipole are unchecked. About a fifth of the library was added after this comparison: most of its magnets, ordered alloys and semimetals, every crystal of over 24 atoms, and those with Pr, Nd or a noble gas.", "properties": {"valence offset": {"bar": "missed, with a mean error in a change of 0.92 eV, against a bar of 0.35 and 1.76 for predicting no change", "least_change_taken_as_resolved": "0.95 eV"}, "conduction offset": {"bar": "missed, with a mean error in a change of 0.70 eV, against a bar of 0.35 and 1.42 for predicting no change", "least_change_taken_as_resolved": "0.95 eV"}}}, "warnings": ["Only those faces of Sc₂O₃ that have small cells were tried, so it may have one of lower energy.", "Nothing tests how far the two crystals would react in time, or whether this interface could be grown. Other faces, endings or oxygen contents can give very different values."], "caution": "Some of these results are doubtful; see the notes after them.", "substrate": {"formula": "Sc2O3", "space_group": "Ia-3", "lattice_lengths_A": [9.841, 9.841, 9.841], "face": "(110)", "cells_in_the_ending": 1, "outer_planes_before_relaxing": "Sc₃O₃, ScO₃ at 0.4 Å, ScO₃ at 1.8 Å, Sc₃O₂ at 2.1 Å", "on_the_relaxed_bare_face": "each element's outermost atom lies at a depth of 0.0 Å for O and 0.1 Å for Sc", "hse06_gap_eV": 5.69, "r2scan_rvv10_gap_without_spin_orbit_coupling_eV": 4.42, "spin_orbit_coupling_included": false, "bare_ionisation_energy_eV": 6.5, "bare_electron_affinity_eV": 0.82}, "film": {"formula": "RuGe", "space_group": "P2_13", "lattice_lengths_A": [4.843, 4.843, 4.843], "face": "(110)", "cells_in_the_ending": 1, "outer_planes_before_relaxing": "Ge, RuGe at 0.6 Å, Ru₂ at 1.4 Å, RuGe at 2.3 Å", "on_the_relaxed_bare_face": "each element's outermost atom lies at a depth of 0.0 Å for Ge and 0.7 Å for Ru", "note": "The lattice lengths are the unstrained crystal's, and the bare levels the strained film's.", "hse06_gap_eV": 0.55, "r2scan_rvv10_gap_without_spin_orbit_coupling_eV": 0.19, "spin_orbit_coupling_included": true, "bare_ionisation_energy_eV": 5.23, "bare_electron_affinity_eV": 4.68}, "fit": "2 cells of RuGe(110) on 1 of Sc₂O₃(110), with [1-1-1] along [1-1-1], in 68.5 Å² and 232 atoms; the film is strained by +1.6% and +1.6% in the plane and −1.0% along its normal", "values": {"valence_offset_eV": 3.69, "conduction_offset_eV": -1.45, "work_of_separation_J_per_m2": 1.41, "shortest_distance_across_A": 1.82, "interface_dipole_eV": 2.42, "alignment": "straddling (type I), with the lower conduction edge in RuGe and the higher valence edge in RuGe"}, "standard_errors": {"valence_offset_eV": 0.02, "conduction_offset_eV": 0.02, "interface_dipole_eV": 0.1}, "definitions": {"valence_offset_eV": "The film's valence edge less the substrate's.", "conduction_offset_eV": "The film's conduction edge less the substrate's.", "work_of_separation_J_per_m2": "The energy to part the interface into two relaxed slabs, with the film still strained.", "shortest_distance_across_A": "The shortest distance between an atom of the substrate and one of the film.", "interface_dipole_eV": "How far joining raises the film's levels against the substrate's, from where a common vacuum level puts them.", "standard_errors": "Rough allowances for tied endings, a field in a slab, charge in r²SCAN's bands or a semimetal's gap on the k-mesh. They aren't statistical, and leave out the method's own error."}, "search": ["the learned potential PET-MAD, with D3's dispersion, relaxed 64 placings of 2 pairs of endings, and has a work of separation of 1.50 J/m² for this one", "Sc₂O₃ ends, before relaxing and in one cell of its face, in Sc₃O₃, ScO₃ at 0.4 Å, ScO₃ at 1.8 Å, Sc₃O₂ at 2.1 Å", "RuGe ends, before relaxing and in one cell of its face, in Ge, RuGe at 0.6 Å, Ru₂ at 1.4 Å, RuGe at 2.3 Å", "RuGe is chiral, and the search may have laid it in either hand"], "other_endings": ["in the same DFT with Sc₂O₃ ending in ScO₃, Sc₃O₂ at 0.4 Å, O at 0.6 Å, Sc₃O₃ at 2.0 Å, which ranks 0.01 J/m² behind: valence offset +3.65 eV, conduction offset −1.49 eV, dipole +2.23 eV and work of separation 1.41 J/m², with a bare ionisation energy of 6.65 eV for Sc₂O₃ and Ge–O nearest across (its joined cell's furthest atom, of Ru, moved 0.49 Å; less sure, for next to no gap in the joined cell and states deep in a bare slab's gap)", "another pair of endings ties with the first, in this ranking or in the potential's alone, so its values could have come first"], "bonding": "shortest distance across 1.82 Å (Ge–O, the film's atom first); contacts within 1.17 times their covalent radii and 0.7 Å of both atoms' shortest: Ge–O 4.4 per nm² at 1.82–2.00 Å, Ru–Sc 10.2 per nm² at 2.63–3.53 Å, Ge–Sc 1.5 per nm² at 3.11 Å", "structure": {"cell_A": [[8.523, 0.0, 0.0], [-2.841, 8.035, 0.0], [0.0, 0.0, 57.6]], "symbols": "O Sc O O Sc Sc O Sc O O Sc O O O Sc Sc O O O Sc O Sc O O Sc Sc O Sc O O Sc O O O Sc Sc O O O Sc O Sc O O Sc Sc O Sc O O Sc O O O Sc Sc O O O Sc O Sc O O Sc Sc O Sc O O Sc O O O Sc Sc O O O Sc O Sc O O Sc Sc O Sc O O Sc O O O Sc Sc O O O Sc O Sc O O Sc Sc O Sc O O Sc O O O Sc Sc O O O Sc Ge Ru Ge Ru Ru Ru Ge Ge Ge Ru Ge Ru Ru Ru Ge Ge Ge Ru Ge Ru Ru Ru Ge Ge Ge Ru Ge Ru Ru Ru Ge Ge Ge Ru Ge Ru Ru Ru Ge Ge Ge Ru Ge Ru Ru Ru Ge Ge Ge Ru Ge Ru Ru Ru Ge Ge Ge Ru Ge Ru Ru Ru Ge Ge Ge Ru Ge Ru Ru Ru Ge Ge Ge Ru Ge Ru Ru Ru Ge Ge Ge Ru Ge Ru Ru Ru Ge Ge Ge Ru Ge Ru Ru Ru Ge Ge Ge Ru Ge Ru Ru Ru Ge Ge Ge Ru Ge Ru Ru Ru Ge Ge", "substrate_atoms": 120, "positions_from_the_learned_potential_A": [[5.07, 3.94, 6.85], [1.15, 2.23, 7.1], [7.68, 1.97, 6.93], [2.6, 6.44, 7.06], [1.4, 8.0, 7.28], [7.05, 4.0, 7.27], [3.16, 1.71, 7.08], [4.49, 5.79, 7.43], [-1.93, 6.01, 7.43], [0.7, 4.11, 7.41], [4.39, 2.84, 8.44], [0.42, 7.02, 8.67], [0.93, 1.19, 8.75], [5.23, 0.88, 8.73], [7.3, 1.27, 8.83], [1.64, 5.3, 8.75], [4.75, 7.26, 8.99], [6.46, 3.25, 9.04], [3.64, 4.73, 8.98], [-1.66, 7.12, 9.08], [0.83, 4.02, 10.24], [4.04, 0.14, 10.38], [3.5, 2.23, 10.31], [6.35, 5.68, 10.52], [1.42, 2.01, 10.61], [4.25, 6.02, 10.6], [2.17, 6.35, 10.64], [-1.21, 3.86, 10.84], [7.85, 1.78, 10.84], [-0.8, 8.02, 10.91], [1.62, 4.88, 12.06], [4.86, 7.31, 12.14], [4.86, 0.72, 12.15], [3.78, 4.79, 12.22], [4.06, 2.73, 12.31], [-1.62, 6.74, 12.31], [6.09, 3.15, 12.4], [1.9, 2.82, 12.47], [-0.41, 5.01, 12.47], [6.9, 1.15, 12.56], [-0.67, 7.93, 13.73], [4.06, 6.17, 13.8], [1.9, 5.99, 13.8], [-0.41, 2.16, 13.97], [-1.42, 4.02, 14.05], [4.26, 0.0, 14.05], [6.09, 5.88, 14.12], [1.62, 1.87, 14.3], [3.78, 2.05, 14.3], [6.35, 0.1, 14.37], [-1.22, 6.89, 15.54], [6.09, 3.02, 15.62], [3.78, 5.22, 15.63], [-0.41, 4.89, 15.7], [1.62, 5.31, 15.79], [7.31, 1.29, 15.79], [1.9, 3.25, 15.88], [0.82, 7.31, 15.95], [0.82, 0.73, 15.95], [4.06, 3.16, 16.04], [3.66, 8.03, 17.2], [6.9, 4.16, 17.28], [-2.17, 6.26, 17.28], [3.51, 1.68, 17.45], [4.26, 6.03, 17.53], [1.42, 2.01, 17.53], [-0.67, 2.34, 17.6], [1.62, 7.89, 17.78], [2.17, 5.8, 17.78], [4.86, 4.02, 17.85], [7.31, 0.86, 19.02], [2.02, 3.29, 19.1], [-0.82, 4.74, 19.11], [0.94, 0.77, 19.18], [-1.62, 6.74, 19.27], [4.06, 2.73, 19.27], [0.41, 7.17, 19.36], [4.74, 6.84, 19.43], [5.27, 1.0, 19.43], [1.22, 5.17, 19.52], [5.01, 3.92, 20.68], [1.22, 2.15, 20.76], [7.58, 1.97, 20.76], [2.43, 6.17, 20.93], [4.26, 0.0, 21.01], [-1.42, 4.02, 21.01], [3.25, 1.86, 21.08], [4.46, 5.88, 21.25], [-1.9, 6.07, 21.25], [0.67, 4.12, 21.33], [4.47, 2.87, 22.46], [0.42, 7.03, 22.59], [0.93, 1.18, 22.59], [5.28, 0.88, 22.64], [7.29, 1.3, 22.72], [1.61, 5.31, 22.72], [4.75, 7.28, 22.83], [6.52, 3.28, 22.94], [3.66, 4.76, 22.9], [-1.61, 7.17, 22.94], [0.83, 4.02, 24.21], [4.1, 0.15, 24.22], [3.48, 2.23, 24.17], [6.34, 5.71, 24.39], [1.43, 2.01, 24.4], [4.23, 6.03, 24.4], [2.16, 6.35, 24.57], [-1.2, 3.88, 24.75], [7.89, 1.73, 24.79], [2.05, 0.01, 24.82], [1.59, 4.93, 26.01], [4.83, 7.15, 26.32], [5.02, 0.81, 25.91], [3.78, 4.75, 25.95], [4.15, 2.65, 26.13], [-1.54, 6.72, 26.1], [6.13, 3.17, 26.23], [1.94, 2.79, 26.33], [-0.37, 5.12, 26.39], [6.89, 1.13, 26.48], [4.14, 3.07, 50.75], [5.04, 5.55, 50.13], [1.26, 3.81, 50.12], [2.3, 6.02, 49.36], [-0.61, 5.2, 49.31], [3.58, 3.61, 48.45], [0.44, 7.58, 48.79], [4.26, 5.9, 47.87], [1.34, 4.93, 47.43], [2.16, 7.58, 46.85], [-1.43, 5.88, 46.84], [5.01, 4.09, 45.97], [2.2, 3.08, 45.94], [0.75, 5.58, 45.13], [3.19, 5.61, 45.13], [1.36, 7.94, 44.57], [4.23, 2.91, 44.01], [5.04, 5.59, 43.45], [1.33, 3.85, 43.44], [2.15, 6.09, 42.6], [-0.67, 5.07, 42.58], [3.59, 3.57, 41.74], [0.35, 7.62, 41.73], [4.2, 5.93, 41.18], [1.39, 4.92, 40.62], [2.2, 7.6, 40.06], [-1.51, 5.86, 40.04], [4.99, 4.08, 39.21], [2.17, 3.06, 39.19], [0.75, 5.58, 38.35], [3.19, 5.61, 38.34], [1.36, 7.94, 37.79], [4.23, 2.91, 37.23], [5.04, 5.59, 36.67], [1.33, 3.85, 36.65], [2.15, 6.09, 35.82], [-0.67, 5.07, 35.8], [3.59, 3.57, 34.95], [0.35, 7.62, 34.95], [4.2, 5.93, 34.4], [1.39, 4.92, 33.84], [2.2, 7.6, 33.28], [-1.51, 5.86, 33.26], [5.05, 4.14, 32.44], [2.18, 3.06, 32.4], [0.73, 5.54, 31.55], [3.21, 5.58, 31.5], [1.36, 7.86, 30.98], [4.17, 2.74, 30.73], [5.0, 5.67, 29.74], [1.26, 3.92, 29.7], [2.17, 6.14, 29.05], [-0.73, 5.17, 28.88], [3.6, 3.61, 28.63], [0.33, 7.59, 28.33], [3.97, 5.9, 27.52], [-1.54, 7.09, 50.75], [2.2, 1.53, 50.13], [4.1, 7.82, 50.12], [-0.54, 2.01, 49.36], [5.07, 1.18, 49.31], [-2.1, 7.62, 48.45], [6.12, 3.56, 48.79], [1.41, 1.88, 47.87], [7.03, 0.91, 47.43], [-0.68, 3.56, 46.85], [4.25, 1.86, 46.84], [2.17, 0.08, 45.97], [5.04, 7.1, 45.94], [6.43, 1.56, 45.13], [0.35, 1.59, 45.13], [7.04, 3.92, 44.57], [-1.45, 6.93, 44.01], [2.2, 1.57, 43.45], [4.17, 7.87, 43.44], [-0.69, 2.07, 42.6], [5.01, 1.05, 42.58], [-2.09, 7.59, 41.74], [6.03, 3.6, 41.73], [1.36, 1.91, 41.18], [7.07, 0.91, 40.62], [-0.65, 3.58, 40.06], [4.17, 1.84, 40.04], [2.15, 0.06, 39.21], [5.01, 7.07, 39.19], [6.43, 1.56, 38.35], [0.35, 1.59, 38.34], [7.04, 3.92, 37.79], [-1.45, 6.93, 37.23], [2.2, 1.57, 36.67], [4.17, 7.87, 36.65], [-0.69, 2.07, 35.82], [5.01, 1.05, 35.8], [-2.09, 7.59, 34.95], [6.03, 3.6, 34.95], [1.36, 1.91, 34.4], [7.07, 0.91, 33.84], [-0.65, 3.58, 33.28], [4.17, 1.84, 33.26], [2.16, 0.05, 32.43], [5.0, 7.09, 32.39], [6.39, 1.57, 31.61], [0.33, 1.56, 31.58], [7.06, 3.93, 30.94], [-1.48, 6.83, 30.55], [2.14, 1.58, 29.88], [4.1, 7.95, 29.75], [-0.72, 2.13, 29.13], [4.92, 1.16, 29.06], [-2.14, 7.7, 28.39], [6.01, 3.51, 28.24], [1.15, 1.9, 27.71]], "relaxed_positions_A": [[5.07, 3.94, 6.85], [1.15, 2.23, 7.1], [7.68, 1.97, 6.93], [2.6, 6.44, 7.06], [1.4, 8.0, 7.28], [7.05, 4.0, 7.27], [3.16, 1.71, 7.08], [4.49, 5.79, 7.43], [-1.93, 6.01, 7.43], [0.7, 4.11, 7.41], [4.39, 2.84, 8.44], [0.42, 7.02, 8.67], [0.93, 1.19, 8.75], [5.23, 0.88, 8.73], [7.3, 1.27, 8.83], [1.64, 5.3, 8.75], [4.75, 7.26, 8.99], [6.46, 3.25, 9.04], [3.64, 4.73, 8.98], [-1.66, 7.12, 9.08], [0.83, 4.02, 10.24], [4.04, 0.14, 10.38], [3.5, 2.23, 10.31], [6.35, 5.68, 10.52], [1.42, 2.01, 10.61], [4.25, 6.02, 10.6], [2.17, 6.35, 10.64], [-1.21, 3.86, 10.84], [7.85, 1.78, 10.84], [-0.8, 8.02, 10.91], [1.62, 4.88, 12.06], [4.86, 7.31, 12.14], [4.86, 0.72, 12.15], [3.78, 4.79, 12.22], [4.06, 2.73, 12.31], [-1.62, 6.74, 12.31], [6.09, 3.15, 12.4], [1.9, 2.82, 12.47], [-0.41, 5.01, 12.47], [6.9, 1.15, 12.56], [-0.67, 7.93, 13.73], [4.06, 6.17, 13.8], [1.9, 5.99, 13.8], [-0.41, 2.16, 13.97], [-1.42, 4.02, 14.05], [4.26, 0.0, 14.05], [6.09, 5.88, 14.12], [1.62, 1.87, 14.3], [3.78, 2.05, 14.3], [6.35, 0.1, 14.37], [-1.22, 6.89, 15.54], [6.09, 3.02, 15.62], [3.78, 5.22, 15.63], [-0.41, 4.89, 15.7], [1.62, 5.31, 15.79], [7.31, 1.29, 15.79], [1.9, 3.25, 15.88], [0.82, 7.31, 15.95], [0.82, 0.73, 15.95], [4.06, 3.16, 16.04], [3.66, 8.03, 17.2], [6.9, 4.16, 17.28], [-2.17, 6.26, 17.28], [3.51, 1.68, 17.45], [4.26, 6.03, 17.53], [1.42, 2.01, 17.53], [-0.67, 2.34, 17.6], [1.62, 7.89, 17.78], [2.17, 5.8, 17.78], [4.86, 4.02, 17.85], [7.31, 0.86, 19.02], [2.02, 3.29, 19.1], [-0.82, 4.74, 19.11], [0.94, 0.77, 19.18], [-1.62, 6.74, 19.27], [4.06, 2.73, 19.27], [0.41, 7.17, 19.36], [4.74, 6.84, 19.43], [5.27, 1.0, 19.43], [1.22, 5.17, 19.52], [5.01, 3.92, 20.68], [1.22, 2.15, 20.76], [7.58, 1.97, 20.76], [2.43, 6.17, 20.93], [4.26, 0.0, 21.01], [-1.42, 4.02, 21.01], [3.25, 1.86, 21.08], [4.46, 5.88, 21.25], [-1.9, 6.07, 21.25], [0.67, 4.12, 21.33], [4.47, 2.87, 22.48], [0.41, 7.04, 22.57], [0.93, 1.19, 22.58], [5.28, 0.87, 22.62], [7.3, 1.3, 22.76], [1.62, 5.31, 22.74], [4.75, 7.28, 22.82], [6.53, 3.3, 22.93], [3.66, 4.75, 22.86], [-1.62, 7.17, 22.98], [0.86, 4.01, 24.19], [4.09, 0.15, 24.22], [3.47, 2.21, 24.15], [6.34, 5.72, 24.4], [1.43, 1.99, 24.42], [4.23, 6.0, 24.45], [2.16, 6.36, 24.54], [-1.17, 3.91, 24.77], [7.88, 1.73, 24.79], [2.04, 0.0, 24.82], [1.65, 4.91, 25.97], [4.79, 7.11, 26.29], [5.06, 0.83, 25.85], [3.71, 4.63, 25.78], [4.14, 2.67, 26.12], [-1.55, 6.72, 26.15], [6.15, 3.2, 26.26], [1.93, 2.76, 26.34], [-0.32, 5.17, 26.34], [6.88, 1.14, 26.5], [4.15, 3.18, 50.84], [5.05, 5.67, 50.21], [1.27, 3.92, 50.21], [2.31, 6.14, 49.45], [-0.6, 5.31, 49.4], [3.59, 3.72, 48.53], [0.45, 7.7, 48.87], [4.26, 6.01, 47.95], [1.35, 5.04, 47.51], [2.17, 7.69, 46.94], [-1.42, 6.0, 46.92], [5.02, 4.21, 46.06], [2.21, 3.19, 46.02], [0.76, 5.69, 45.21], [3.2, 5.72, 45.21], [1.36, 8.06, 44.65], [4.24, 3.03, 44.09], [5.05, 5.7, 43.53], [1.34, 3.97, 43.52], [2.16, 6.21, 42.69], [-0.66, 5.18, 42.66], [3.6, 3.69, 41.82], [0.36, 7.73, 41.82], [4.21, 6.05, 41.26], [1.4, 5.04, 40.7], [2.2, 7.71, 40.14], [-1.5, 5.98, 40.13], [5.0, 4.2, 39.3], [2.18, 3.17, 39.27], [0.76, 5.69, 38.43], [3.2, 5.72, 38.42], [1.36, 8.06, 37.87], [4.24, 3.03, 37.31], [5.05, 5.7, 36.75], [1.34, 3.97, 36.73], [2.16, 6.21, 35.9], [-0.66, 5.18, 35.88], [3.6, 3.69, 35.04], [0.36, 7.73, 35.03], [4.21, 6.05, 34.48], [1.4, 5.04, 33.92], [2.2, 7.71, 33.36], [-1.5, 5.98, 33.34], [5.05, 4.24, 32.54], [2.19, 3.19, 32.5], [0.74, 5.67, 31.66], [3.23, 5.73, 31.59], [1.37, 8.02, 31.06], [4.17, 2.96, 30.73], [5.04, 5.82, 29.92], [1.31, 4.08, 29.75], [2.2, 6.32, 29.16], [-0.71, 5.27, 29.01], [3.66, 3.8, 28.61], [0.37, 7.72, 28.38], [4.05, 6.03, 27.69], [-1.53, 7.2, 50.84], [2.21, 1.65, 50.21], [4.11, 7.94, 50.21], [-0.54, 2.12, 49.45], [5.08, 1.29, 49.4], [-2.09, 7.74, 48.53], [6.13, 3.68, 48.87], [1.42, 2.0, 47.95], [7.04, 1.02, 47.51], [-0.67, 3.67, 46.94], [4.26, 1.98, 46.92], [2.18, 0.19, 46.06], [5.05, 7.21, 46.02], [6.44, 1.68, 45.21], [0.36, 1.7, 45.21], [7.05, 4.04, 44.65], [-1.44, 7.05, 44.09], [2.2, 1.69, 43.53], [4.18, 7.98, 43.52], [-0.68, 2.19, 42.69], [5.02, 1.16, 42.66], [-2.08, 7.7, 41.82], [6.04, 3.71, 41.82], [1.36, 2.03, 41.26], [7.08, 1.02, 40.7], [-0.64, 3.7, 40.14], [4.18, 1.96, 40.13], [2.16, 0.18, 39.3], [5.02, 7.19, 39.27], [6.44, 1.68, 38.43], [0.36, 1.7, 38.42], [7.05, 4.04, 37.87], [-1.44, 7.05, 37.31], [2.2, 1.69, 36.75], [4.18, 7.98, 36.73], [-0.68, 2.19, 35.9], [5.02, 1.16, 35.88], [-2.08, 7.7, 35.04], [6.04, 3.71, 35.03], [1.36, 2.03, 34.48], [7.08, 1.02, 33.92], [-0.64, 3.7, 33.36], [4.18, 1.96, 33.34], [2.2, 0.18, 32.54], [5.03, 7.22, 32.5], [6.42, 1.67, 31.7], [0.36, 1.69, 31.64], [7.05, 4.01, 31.02], [-1.43, 6.95, 30.66], [2.16, 1.75, 29.98], [4.11, 8.09, 29.79], [-0.7, 2.26, 29.2], [4.92, 1.33, 29.14], [-2.07, 7.77, 28.51], [6.06, 3.59, 28.22], [1.16, 1.97, 27.8]], "largest_force_eV_per_A": 0.069}, "notes_on_the_results": {"warnings": ["Alone, the slab of RuGe has states deep in its gap, as a face that isn't fully reconstructed does. Its bare levels, the dipole and the work may therefore be far from a real surface's, and so may the line-up where the crystals hardly bond.", "The joined cell has next to no gap in r²SCAN, so the offsets depend on how the states there are filled."]}, "run_times": ["structure search with the learned potential PET-MAD and D3 (232 atoms): 493 s on 16 vCPUs (Intel Xeon).", "r²SCAN+rVV10 potentials and edges of a bulk crystal in our DFT code, 2 runs (8 to 40 atoms): 8 to 10 s each on 16 vCPUs (AMD EPYC, Intel Xeon).", "HSE06 band edges of a bulk crystal in our DFT code (40 atoms): 41 s on 60 vCPUs (AMD EPYC).", "HSE06 band edges of a bulk crystal in our DFT code (8 atoms): 30 s on 16 vCPUs (Intel Xeon).", "r²SCAN+rVV10 relaxation of a slab in our DFT code, 5 runs (112 to 232 atoms): 108 to 2,396 s each on 16 vCPUs (Intel Xeon).", "r²SCAN+rVV10 single point of a slab in our DFT code, 2 runs (232 atoms): 327 to 846 s each on 60 vCPUs (AMD EPYC, Intel Xeon).", "r²SCAN+rVV10 single point of a slab in our DFT code, 3 runs (112 to 120 atoms): 91 to 354 s each on 16 vCPUs (AMD EPYC, Intel Xeon)."]}